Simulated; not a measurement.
{"formula": "La3Zn2Sb3O14", "space_group": "R-3m", "property": "band gap", "method": {"name": "HSE06, without phonons or spin–orbit coupling, but for the values that name the coupling", "program": "dft", "known_error": "In our tests on 31 oxides and halides of Zn, Cd, Ga, In, Ge, Sn or Sb, HSE06's gap was nearly always narrower than the measured one, by 0.55 eV on average."}, "notes": ["The change that spin–orbit coupling makes to the gap is from HSE06 made self-consistent with it."], "values": {"band_gap_eV": 4.0, "gap_type": "direct", "valence_top_at": "Γ", "conduction_bottom_at": "Γ", "least_direct_gap_eV": 4.0, "band_gap_with_spin_orbit_eV": 3.99, "least_direct_gap_with_spin_orbit_eV": 3.99}, "structure": {"cell": {"a": 7.55, "c": 17.551}, "sites": [["La", "9d", 0.5, 0, 0.5], ["Zn", "3a", 0, 0, 0], ["Zn", "3b", 0, 0, 0.5], ["Sb", "9e", 0.5, 0, 0], ["O", "6c", 0, 0, 0.1073], ["O", "18h", 0.1296, 0.8704, 0.6871], ["O", "18h", 0.1442, 0.8558, 0.4428]], "relaxed_in": "r²SCAN", "starting_structure": "a guess, made by putting other elements into another crystal's structure, and relaxing or resizing it with learned potentials"}, "ground_state": {"method": "r²SCAN", "program": "dft", "energy_above_hull_meV_per_atom": 0, "band_gap_eV": 2.95, "band_gap_with_spin_orbit_eV": 2.95, "magnetic_order": "none"}, "run_times": {"this_property": ["HSE06 single point with band energies (22 atoms, 50 k-points, bands at 2 k-points): 38 s on 16 vCPUs (AMD EPYC).", "HSE06 single point (22 atoms, 16 k-points): 15 s on 16 vCPUs (AMD EPYC).", "HSE06+SOC single point (22 atoms, 16 k-points): 94 s on 16 vCPUs (AMD EPYC).", "Together these used 39 vCPU-minutes."]}}